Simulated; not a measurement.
{"formula": "ScTiPd4Al2", "space_group": "P4/mmm", "property": "Bader charges", "method": {"name": "r²SCAN, with Bader's analysis of the density", "program": "our DFT code", "known_error": "In our tests on over 100 crystals, our DFT code's and VASP's mean charges of an element differed by 0.01 e in the median, and by about 0.3 e at most, in perchlorates, where our DFT code's match a calculation with all the electrons."}, "notes": ["Sites are numbered by element in the order of the structure's list, and are given only where an element's atoms differ by 0.05 e or more.", "A Bader charge is not an oxidation state: in a salt it's usually smaller, and in an alloy it also counts how the atoms share the space.", "Our own script averages the atoms' charges, and gives any maximum of the density on a bond between two like atoms of a non-metal or metalloid to those atoms.", "Electrons between the atoms, as in an electride, count as an atom's unless the density has a maximum there."], "structure": {"cell": {"a": 4.437, "c": 6.282}, "sites": [["Sc", "1a", 0, 0, 0], ["Ti", "1d", 0.5, 0.5, 0.5], ["Pd", "4i", 0, 0.5, 0.2626], ["Al", "1b", 0, 0, 0.5], ["Al", "1c", 0.5, 0.5, 0]], "relaxed_in": "r²SCAN", "starting_structure": "a guess, made by putting other elements into another crystal's structure, and relaxing or resizing it with learned potentials"}, "values": {"mean_charges_e": {"Sc": 1.64, "Ti": 1.54, "Pd": -1.47, "Al": 1.35}, "charges_of_unlike_sites_e": {"Al1": 1.57, "Al2": 1.13}, "mean_basin_volumes_Å3": {"Sc": 9.9, "Ti": 9.6, "Pd": 21.4, "Al": 9.2}}, "ground_state": {"method": "r²SCAN", "program": "our DFT code", "energy_above_hull_meV_per_atom": 0, "magnetic_order": "none"}, "run_times": {"this_property": ["Our DFT code, r²SCAN single point with Bader charges (8 atoms, 720 k-points): 26 s on 4 vCPUs (AMD EPYC)."]}}